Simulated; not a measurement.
{"formula": "Mg2Rh3Ga", "space_group": "P-3m1", "property": "plasma frequency and Fermi velocity", "method": {"name": "r²SCAN", "program": "The DFT code and BoltzTraP2 26.3.1", "known_error": "In our tests on 28 metals, its plasma frequencies missed the measured ones by 13% in the median and were mostly too high, most of all in the magnets Fe and FeSn, at 1.7 and 2.6 times the measured."}, "notes": ["BoltzTraP2 interpolated the bands from 238 irreducible k-points. The sums over the Fermi surface are at 300 K, without spin–orbit coupling. The plasma frequency is Drude's, unscreened. All electrons are taken to have one mean free path λ, which isn't calculated. Correlations that make electrons heavier are left out."], "structure": {"cell": {"a": 4.312, "c": 5.268}, "sites": [["Mg", "2d", "1/3", "2/3", 0.1609], ["Rh", "1a", 0, 0, 0], ["Rh", "2d", "1/3", "2/3", 0.6559], ["Ga", "1b", 0, 0, 0.5]], "relaxed_in": "r²SCAN", "starting_structure": "a guess, made by putting other elements into another crystal's structure, and relaxing or resizing it with learned potentials"}, "values": {"plasma_frequency_eV": 6.18, "rms_fermi_velocity_1e5_m_per_s": 7.67, "resistivity_times_mean_free_path_1e-16_ohm_m2": 10.1, "lowest_plasma_frequency_eV": 5.67, "highest_plasma_frequency_eV": 6.43, "resistivity_times_mean_free_path_along_best_axis_1e-16_ohm_m2": 9.41, "resistivity_times_mean_free_path_along_worst_axis_1e-16_ohm_m2": 11.9}, "ground_state": {"method": "r²SCAN", "program": "dft", "energy_above_hull_meV_per_atom": 0, "magnetic_order": "none"}, "notes_on_the_results": {"notes": ["The plasma frequency is 6.43 eV in the ab plane and 5.67 along c, with a root mean square of 6.18. On their own k-mesh, these sums have 0.35 states per eV and atom at the Fermi level.", "The resistivity times λ is 9.41 × 10⁻¹⁶ Ω m² in the ab plane and 11.9 along c, with a harmonic mean of 10.1."]}, "run_times": {"this_property": ["r²SCAN single point with band energies, 3 runs (6 atoms, 486 k-points): from 10 s (bands at 101 k-points) to 18 s (bands at 320 k-points) on 4 vCPUs (AMD EPYC), summing to 38 s.", "BoltzTraP2, band interpolation and Boltzmann transport, 2 runs (6 atoms, 4 bands): 11 s (101 irreducible k-points) and 11 s (238 irreducible k-points) on 4 vCPUs (AMD EPYC).", "Together these used 4.0 vCPU-minutes."]}}